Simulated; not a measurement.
{"formula": "FrCuCmS3", "space_group": "Cmcm", "property": "band gap", "method": {"name": "HSE06, without phonons or spin–orbit coupling", "program": "dft"}, "notes": ["HSE06 exaggerates a metal's splitting of the spins, and can make a half-metal of one that really has no such gap, or no moments.", "The calculation keeps the crystal's symmetry, so it could miss a gap that needs orbitals or charges to order, or atoms to pair.", "The remaining notes are on the crystal's structure and ground state.", "Nearly all the compounds of Cm and Fr from which the hull is built are copies of like elements' compounds, so a missing competing phase is likelier than usual."], "caution": "Some of these results are doubtful; see the notes after them.", "structure": {"cell": {"a": 3.998, "b": 15.282, "c": 10.603}, "sites": [["Fr", "4c", 0, 0.2644, 0.25], ["Cu", "4c", 0, 0.5427, 0.25], ["Cm", "4a", 0, 0, 0], ["S", "4c", 0, 0.9594, 0.25], ["S", "8f", 0, 0.384, 0.5619]], "relaxed_in": "r²SCAN+rVV10", "starting_structure": "a guess, made by putting other elements into another crystal's structure, with its cell estimated from like compounds, by learned potentials and a fit to DFT's volumes"}, "values": {"band_gap_eV": 0.0, "gap_of_one_spin_eV": 3.97}, "ground_state": {"method": "r²SCAN+rVV10", "program": "dft", "energy_above_hull_meV_per_atom": 17, "band_gap_eV": 0.0, "band_gap_with_spin_orbit_eV": 0.0, "magnetic_order": "ferrimagnetic", "kind_of_order_is_decided_in_this_method": false}, "notes_on_the_results": {"notes": ["It is a half-metal in HSE06: the minority spin has a gap of 3.97 eV, with the Fermi level about 0.9 eV above the gap's lower edge.", "In r²SCAN+rVV10 it is a half-metal too.", "The remaining notes are on the crystal's structure and ground state.", "The magnetic order is undecided, since the lowest states are too close to rank with confidence.", "r²SCAN+rVV10 can choose the wrong magnetic order in a metal."], "on_the_method": {"known_error": "In our tests HSE06 and r²SCAN disagreed on which magnets are half-metals, as on Co₂MnSi and Co₂FeSi, and we have no test of one spin's gap against measurement."}}, "run_times": {"this_property": ["HSE06 single point with band energies, 2 runs (12 atoms, 24 k-points, bands at 9 k-points, spin-polarised): 7.7 to 8.0 min each on 32 vCPUs (Intel Xeon).", "PBEsol+U single point, 3 runs (12 atoms, 10 k-points, spin-polarised): 21 to 27 s each on 4 vCPUs (Intel Xeon), summing to 74 s.", "PBEsol+U search for the lowest filling of the orbitals (12 atoms, 10 k-points, spin-polarised, light settings): 15 s on 4 vCPUs (Intel Xeon).", "Together these used 8.5 vCPU-hours."]}}